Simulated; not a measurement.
{"formula": "La3N2Br", "space_group": "P6_3/mmc", "property": "Bader charges", "method": {"name": "r²SCAN, with Bader's analysis of the density", "program": "our DFT code", "known_error": "In our tests on over 100 crystals, our DFT code's and VASP's mean charges of an element differed by 0.01 e in the median, and by about 0.3 e at most, in perchlorates, where our DFT code's match a calculation with all the electrons."}, "notes": ["Sites are numbered by element in the order of the structure's list, and are given only where an element's atoms differ by 0.05 e or more.", "A Bader charge is not an oxidation state: in a salt it's usually smaller, and in an alloy it also counts how the atoms share the space.", "Our own script averages the atoms' charges, and gives any maximum of the density on a bond between two like atoms of a non-metal or metalloid to those atoms.", "Electrons between the atoms, as in an electride, count as an atom's unless the density has a maximum there."], "values": {"mean_charges_e": {"La": 1.5, "N": -1.84, "Br": -0.82}, "charges_of_unlike_sites_e": {"La1": 1.44, "La2": 1.52}, "mean_basin_volumes_Å3": {"La": 22.4, "N": 16.2, "Br": 31.6}}, "structure": {"cell": {"a": 3.788, "c": 21.126}, "sites": [["La", "2a", 0, 0, 0], ["La", "4f", "1/3", "2/3", 0.134], ["N", "4f", "1/3", "2/3", 0.5786], ["Br", "2b", 0, 0, 0.25]], "relaxed_in": "r²SCAN", "starting_structure": "a guess, made by putting other elements into another crystal's structure, and relaxing or resizing it with learned potentials"}, "ground_state": {"method": "r²SCAN", "program": "our DFT code", "energy_above_hull_meV_per_atom": 0, "magnetic_order": "none"}, "run_times": {"this_property": ["Our DFT code, r²SCAN single point with Bader charges (12 atoms, 507 k-points): 36 s on 4 vCPUs (Intel Xeon)."]}}